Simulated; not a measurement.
{"material": "Fm-3m CaSe(100) on F-43m LiAlSi(100)", "family": "junctions of semiconductors and insulators", "design": {"substrate": "LiAlSi", "film": "CaSe", "fit": 1}, "method": "One abrupt interface between two stoichiometric slabs in vacuum, at 0 K, with the film strained to the substrate. Indices are on the axes of each space group's standard setting. Each crystal was relaxed beforehand in r²SCAN+rVV10 in VASP. The learned potential PET-MAD ranked its faces and endings, and with D3 chose the arrangement, and but for magnetic metals and some other magnets set the film's thinning and inner displacements and each slab's far face, which DFT holds as they are. r²SCAN+rVV10 in our DFT code (PAW, 480 eV, dipole correction) relaxed up to 6 Å on each side of the interface, and the same atoms of each slab alone, for up to three pairs of endings. The values are those of the pair with the highest work of separation less the cost of its two cuts, which is the potential's less what the bare slabs gain in DFT. Band edges are those of the unstrained bulk crystals in HSE06, plus any spin–orbit shift from r²SCAN in VASP, lined up by the atoms' potentials in each slab's middle, and followed to the interface along any field there.", "check_against_measurements": {"summary": "The valence offsets were compared with published measurements on 103 pairs, whatever face was measured, and the conduction offsets on 40, many of them derived from measured gaps. They were 0.91 and 0.93 eV off (root mean square). Half of the valence offsets were within 0.38 eV, but 19 missed by over 1 eV, and the worst by 3.9 eV. Sorted afterwards, those with a face that is said to be made neutral by a partly filled plane, or with a warning of a field, did no better than predicting no change, and those with a gap of over 6 eV were about 1.2 eV off. The work and the dipole are unchecked. About a fifth of the library was added after this comparison: most of its magnets, ordered alloys and semimetals, every crystal of over 24 atoms, and those with Pr, Nd or a noble gas.", "properties": {"valence offset": {"bar": "missed, with a mean error in a change of 0.92 eV, against a bar of 0.35 and 1.76 for predicting no change", "least_change_taken_as_resolved": "0.95 eV"}, "conduction offset": {"bar": "missed, with a mean error in a change of 0.70 eV, against a bar of 0.35 and 1.42 for predicting no change", "least_change_taken_as_resolved": "0.95 eV"}}}, "known_limit": "Our DFT code often warns that a k-mesh, which is shifted off Γ, lacks the crystal's symmetry. For 107 bulk crystals with that warning, the HSE06 gaps were within 0.1 eV of VASP's. Its effect on the slabs is untested.", "warnings": ["Nothing tests how far the two crystals would react in time, or whether this interface could be grown. Other faces, endings or oxygen contents can give very different values."], "caution": "Some of these results are doubtful; see the notes after them.", "substrate": {"formula": "LiAlSi", "space_group": "F-43m", "lattice_lengths_A": [5.909, 5.909, 5.909], "face": "(100)", "cells_in_the_ending": 2, "outer_planes_before_relaxing": "LiAl, Si₂ at 1.5 Å, Li₂Al₂ at 3.0 Å", "on_the_relaxed_bare_face": "each element's outermost atom lies at a depth of 0.0 Å for Li, 0.2 Å for Al and 0.6 Å for Si", "hse06_gap_eV": 0.46, "r2scan_rvv10_gap_without_spin_orbit_coupling_eV": 0.27, "spin_orbit_coupling_included": false, "bare_ionisation_energy_eV": 4.14, "bare_electron_affinity_eV": 3.68}, "film": {"formula": "CaSe", "space_group": "Fm-3m", "lattice_lengths_A": [5.92, 5.92, 5.92], "face": "(100)", "cells_in_the_ending": 1, "outer_planes_before_relaxing": "CaSe, CaSe at 3.0 Å", "on_the_relaxed_bare_face": "each element's outermost atom lies at a depth of 0.0 Å for Se and 0.1 Å for Ca", "note": "The lattice lengths are the unstrained crystal's, and the bare levels the strained film's.", "hse06_gap_eV": 2.85, "r2scan_rvv10_gap_without_spin_orbit_coupling_eV": 2.46, "spin_orbit_coupling_included": true, "bare_ionisation_energy_eV": 5.01, "bare_electron_affinity_eV": 2.17}, "fit": "2 cells of CaSe(100) on 2 of LiAlSi(100), with [010] along [001], in 34.9 Å² and 76 atoms; the film is strained by −0.2% and −0.2% in the plane and +0.3% along its normal", "values": {"valence_offset_eV": -2.2, "conduction_offset_eV": 0.18, "work_of_separation_J_per_m2": 1.25, "shortest_distance_across_A": 2.48, "interface_dipole_eV": -1.33, "alignment": "straddling (type I), with the lower conduction edge in LiAlSi and the higher valence edge in LiAlSi"}, "standard_errors": {}, "definitions": {"valence_offset_eV": "The film's valence edge less the substrate's.", "conduction_offset_eV": "The film's conduction edge less the substrate's.", "work_of_separation_J_per_m2": "The energy to part the interface into two relaxed slabs, with the film still strained.", "shortest_distance_across_A": "The shortest distance between an atom of the substrate and one of the film.", "interface_dipole_eV": "How far joining raises the film's levels against the substrate's, from where a common vacuum level puts them."}, "search": ["the learned potential PET-MAD, with D3's dispersion, relaxed 32 placings of 2 pairs of endings, and has a work of separation of 1.36 J/m² for this one", "LiAlSi(100) is made neutral by a partly filled outer plane, and ends, before relaxing and in 2 cells of its face, in LiAl, Si₂ at 1.5 Å, Li₂Al₂ at 3.0 Å", "CaSe ends, before relaxing and in one cell of its face, in CaSe, CaSe at 3.0 Å"], "other_endings": ["in the same DFT with LiAlSi ending in Si, Li₂Al₂ at 1.5 Å, Si₂ at 3.0 Å, which ranks 0.61 J/m² behind: valence offset −1.93 eV, conduction offset +0.45 eV, dipole −1.93 eV and work of separation 0.66 J/m², with a bare ionisation energy of 5.01 eV for LiAlSi and Se–Si nearest across (its joined cell's furthest atom, of Li, moved 1.36 Å; less sure, for a field in a slab, next to no gap in the joined cell, states deep in a bare slab's gap, a rearranged joined cell and the start of a reaction or of mixing)"], "bonding": "shortest distance across 2.48 Å (Se–Al, the film's atom first); contacts within 1.17 times their covalent radii and 0.7 Å of both atoms' shortest: Se–Al 2.9 per nm² at 2.48 Å, Se–Li 2.9 per nm² at 2.50 Å, Ca–Si 5.7 per nm² at 3.07 Å", "structure": {"cell_A": [[4.178, 4.178, 0.0], [-4.178, 4.178, 0.0], [0.0, 0.0, 56.0]], "symbols": "Li Al Si Si Li Al Li Al Si Si Li Al Li Al Si Si Li Al Li Al Si Si Li Al Li Al Si Si Li Al Li Al Si Si Li Al Li Al Si Si Li Al Li Al Si Si Li Al Ca Se Ca Se Ca Se Ca Se Ca Se Ca Se Ca Se Ca Se Ca Se Ca Se Ca Se Ca Se Ca Se Ca Se", "substrate_atoms": 48, "positions_from_the_learned_potential_A": [[-2.07, 4.33, 6.82], [2.09, 5.16, 7.03], [-0.02, 6.25, 7.46], [0.03, 2.07, 7.46], [2.09, 2.11, 8.93], [-0.0, 4.2, 9.01], [-2.09, 2.19, 9.22], [0.0, 0.02, 9.01], [-2.09, 4.22, 10.55], [2.09, 4.14, 10.54], [-0.0, 0.0, 12.0], [-2.09, 2.09, 12.0], [-0.0, 4.18, 12.0], [2.09, 2.09, 12.0], [0.0, 6.27, 13.47], [0.0, 2.09, 13.47], [2.09, 2.09, 14.95], [0.0, 4.18, 14.95], [-2.09, 2.09, 14.95], [0.0, 0.0, 14.95], [-2.09, 4.18, 16.43], [2.09, 4.18, 16.43], [0.0, 0.0, 17.91], [-2.09, 2.09, 17.91], [0.0, 4.18, 17.91], [2.09, 2.09, 17.91], [0.0, 6.27, 19.38], [0.0, 2.09, 19.38], [2.09, 2.09, 20.86], [-0.0, 4.18, 20.86], [-2.09, 2.09, 20.86], [-0.0, 0.0, 20.86], [-2.09, 4.18, 22.34], [2.09, 4.18, 22.34], [-4.18, 4.18, 23.81], [-2.09, 2.09, 23.81], [0.0, 4.18, 23.81], [2.09, 2.09, 23.81], [0.02, 6.27, 25.27], [-0.03, 2.09, 25.25], [2.02, 2.09, 26.65], [-0.0, 4.18, 26.79], [2.07, 6.27, 26.79], [-0.01, 0.01, 26.79], [-2.09, 4.14, 28.28], [2.09, 4.22, 28.28], [-0.39, 2.09, 28.98], [-1.25, 6.27, 29.02], [-2.41, 4.18, 49.06], [-0.33, 2.09, 49.18], [-0.33, 2.09, 46.21], [-2.42, 4.18, 46.17], [-2.41, 4.18, 43.23], [-0.33, 2.09, 43.23], [-0.33, 2.09, 40.26], [-2.41, 4.18, 40.26], [-2.41, 4.18, 37.29], [-0.33, 2.09, 37.29], [-0.31, 2.09, 34.36], [-2.42, 4.17, 34.3], [-2.4, 4.12, 31.34], [-0.26, 2.09, 31.46], [1.76, 4.18, 49.06], [-0.33, 6.27, 49.18], [-0.33, 6.27, 46.21], [1.76, 4.18, 46.17], [1.76, 4.18, 43.23], [-0.33, 6.27, 43.23], [-0.33, 6.27, 40.26], [1.76, 4.18, 40.26], [1.76, 4.18, 37.29], [-0.33, 6.27, 37.29], [-0.35, 6.27, 34.39], [1.76, 4.2, 34.3], [1.78, 4.25, 31.34], [-0.35, 6.27, 31.3]], "relaxed_positions_A": [[-2.07, 4.33, 6.82], [2.09, 5.16, 7.03], [-0.02, 6.25, 7.46], [0.03, 2.07, 7.46], [2.09, 2.11, 8.93], [-0.0, 4.2, 9.01], [-2.09, 2.19, 9.22], [0.0, 0.02, 9.01], [-2.09, 4.22, 10.55], [2.09, 4.14, 10.54], [0.0, 0.0, 12.0], [-2.09, 2.09, 12.0], [0.0, 4.18, 12.0], [2.09, 2.09, 12.0], [0.0, 6.27, 13.47], [0.0, 2.09, 13.47], [2.09, 2.09, 14.95], [0.0, 4.18, 14.95], [-2.09, 2.09, 14.95], [0.0, 0.0, 14.95], [-2.09, 4.18, 16.43], [2.09, 4.18, 16.43], [0.0, 0.0, 17.91], [-2.09, 2.09, 17.91], [0.0, 4.18, 17.91], [2.09, 2.09, 17.91], [0.0, 6.27, 19.38], [0.0, 2.09, 19.38], [2.09, 2.09, 20.86], [0.0, 4.18, 20.86], [-2.09, 2.09, 20.86], [0.0, 0.0, 20.86], [-2.09, 4.18, 22.34], [2.09, 4.18, 22.34], [-4.18, 4.18, 23.81], [-2.09, 2.09, 23.81], [0.0, 4.18, 23.81], [2.09, 2.09, 23.81], [0.03, 6.27, 25.29], [-0.03, 2.09, 25.28], [2.04, 2.09, 26.64], [0.01, 4.18, 26.8], [2.08, 6.27, 26.81], [0.01, -0.0, 26.8], [-2.07, 4.15, 28.31], [2.1, 4.21, 28.31], [-0.39, 2.09, 29.0], [-1.25, 6.27, 29.05], [-2.41, 4.18, 49.1], [-0.32, 2.09, 49.21], [-0.32, 2.09, 46.24], [-2.41, 4.18, 46.2], [-2.41, 4.18, 43.26], [-0.32, 2.09, 43.26], [-0.32, 2.09, 40.29], [-2.41, 4.18, 40.29], [-2.41, 4.18, 37.32], [-0.32, 2.09, 37.32], [-0.3, 2.09, 34.37], [-2.41, 4.16, 34.36], [-2.39, 4.11, 31.36], [-0.24, 2.09, 31.5], [1.77, 4.18, 49.1], [-0.32, 6.27, 49.21], [-0.32, 6.27, 46.24], [1.77, 4.18, 46.2], [1.77, 4.18, 43.26], [-0.32, 6.27, 43.26], [-0.32, 6.27, 40.29], [1.77, 4.18, 40.29], [1.77, 4.18, 37.32], [-0.32, 6.27, 37.32], [-0.34, 6.27, 34.39], [1.77, 4.2, 34.36], [1.79, 4.25, 31.36], [-0.34, 6.27, 31.36]], "largest_force_eV_per_A": 0.019}, "notes_on_the_results": {"warnings": ["Alone, the slab of LiAlSi has states deep in its gap, as a face that isn't fully reconstructed does. Its bare levels, the dipole and the work may therefore be far from a real surface's, and so may the line-up where the crystals hardly bond.", "The joined cell has next to no gap in r²SCAN, so the offsets depend on how the states there are filled.", "The joined cell has rearranged, moving an atom of Li in LiAlSi by 2.2 Å, and another search could end elsewhere.", "Alone, the slab of LiAlSi has rearranged, moving an atom of Li by 2.2 Å. Its bare levels are that slab's, and the work is measured against it."]}, "run_times": ["structure search with the learned potential PET-MAD and D3 (76 atoms): 153 s on 16 vCPUs (AMD EPYC).", "r²SCAN+rVV10 potentials and edges of a bulk crystal in our DFT code, 2 runs (2 to 3 atoms): 9 s each on 16 vCPUs (AMD EPYC, Intel Xeon).", "HSE06 band edges of a bulk crystal in our DFT code, 2 runs (2 to 3 atoms): 5 s each on 16 vCPUs (AMD EPYC).", "r²SCAN+rVV10 relaxation of a slab in our DFT code, 5 runs (28 to 76 atoms): 38 to 227 s each on 16 vCPUs (AMD EPYC, Intel Xeon).", "r²SCAN+rVV10 single point of a slab in our DFT code, 5 runs (28 to 76 atoms): 21 to 71 s each on 16 vCPUs (AMD EPYC, Intel Xeon)."]}